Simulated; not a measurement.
{"material": "P6/mmm MgB₂(10-11) on F-43m LiZnN(110)", "family": "metals on semiconductors and insulators", "design": {"substrate": "LiZnN", "film": "MgB2", "fit": 1}, "method": "One abrupt interface between two stoichiometric slabs in vacuum, at 0 K, with the film strained to the substrate. Indices are on the axes of each space group's standard setting. Each crystal was relaxed beforehand in r²SCAN+rVV10 in VASP. The learned potential PET-MAD ranked its faces and endings, and with D3 chose the arrangement, and but for magnetic metals and some other magnets set the film's thinning and inner displacements and each slab's far face, which DFT holds as they are. r²SCAN+rVV10 in our DFT code (PAW, 480 eV, dipole correction) relaxed up to 6 Å on each side of the interface, and the same atoms of each slab alone, for up to three pairs of endings. The values are those of the pair with the highest work of separation less the cost of its two cuts, which is the potential's less what the bare slabs gain in DFT. Band edges are those of the unstrained bulk crystals in HSE06, plus any spin–orbit shift from r²SCAN in VASP, lined up by the atoms' potentials in each slab's middle, and followed to the interface along any field there.", "check_against_measurements": {"summary": "The barriers were compared with published measurements on 249 pairs, whatever face was measured and with a pair's two barriers related by its measured gap, and were 0.45 eV off for electrons and 0.53 for holes (root mean square), with the largest misses on wide gaps. Their differences between two substrates under one metal beat predicting none, though for electrons only narrowly without the gaps of over 5 eV, but those between two metals on one substrate didn't: they were 0.44 eV off against 0.38, though 70% of those measured at 0.2 eV or more had the right sign. The works were compared with those of 62 pairs, mostly from liquid drops on ceramics or glass and then raised by 28% (the median by which the solid metals' calculated surface energies exceed their liquids' measured surface tensions), and were 0.76 J/m² too high on average, most of all on nitrides, SiC and diamond, and their differences were worse than predicting none (1.04 against 0.54 J/m²). The dipole is unchecked. Where two metals' barriers were calculated to differ by 0.65 eV or more, the measured difference was typically a third of that, so a ranking of metals is the calculation's, and may not hold in real contacts. The 25 electron barriers that were calculated at 0.6 eV or less, with 1.5 eV or more for holes, were 0.5 eV too low on average. About a fifth of the library was added after this comparison: most of its magnets, ordered alloys and semimetals, every crystal of over 24 atoms, and those with Pr, Nd or a noble gas. Eleven electron barriers with those metals, seven of them Cr's, were then 0.77 eV off, or 0.43 without Cr on BN, which was 2.2 eV too low. Three more were stopped unfinished.", "properties": {"electron barrier": {"bar": "missed, with an error in a change of substrate of 0.63 eV, against a bar of 0.40 and 1.31 for predicting no change", "least_change_taken_as_resolved": "0.65 eV"}, "hole barrier": {"bar": "missed, with an error in a change of substrate of 0.80 eV, against a bar of 0.40 and 1.71 for predicting no change", "least_change_taken_as_resolved": "0.8 eV"}}, "failed": {"a barrier's change between two metals on one substrate": "an error of 0.44 eV, against a bar of 0.40 and 0.38 for predicting no change", "work of separation": "an error in a change of 1.04 J/m², against a bar of 0.45 and 0.54 for predicting no change"}}, "known_limit": "Against measurements of liquid metals on crystals with a gap, this method's works of separation did worse than predicting no change. They are those of ideal, clean faces, and can be many times the measured ones, above all on diamond, SiC and nitrides. Our DFT code often warns that a k-mesh, which is shifted off Γ, lacks the crystal's symmetry. For 107 bulk crystals with that warning, the HSE06 gaps were within 0.1 eV of VASP's. Its effect on the slabs is untested.", "warnings": ["Nothing tests how far the two crystals would react in time, or whether this interface could be grown. Other faces, endings or oxygen contents can give very different values."], "caution": "Some of these results are doubtful; see the notes after them.", "substrate": {"formula": "LiZnN", "space_group": "F-43m", "lattice_lengths_A": [4.86, 4.86, 4.86], "face": "(110)", "cells_in_the_ending": 1, "outer_planes_before_relaxing": "LiZnN, LiZnN at 1.7 Å", "on_the_relaxed_bare_face": "each element's outermost atom lies at a depth of 0.0 Å for Li, 0.4 Å for N and 0.6 Å for Zn", "hse06_gap_eV": 1.9, "r2scan_rvv10_gap_without_spin_orbit_coupling_eV": 1.03, "spin_orbit_coupling_included": true, "bare_ionisation_energy_eV": 4.47, "bare_electron_affinity_eV": 2.58}, "film": {"formula": "MgB2", "space_group": "P6/mmm", "lattice_lengths_A": [3.068, 3.068, 3.491], "face": "(10-11)", "cells_in_the_ending": 1, "outer_planes_before_relaxing": "B, Mg at 0.4 Å, B at 0.7 Å, B at 2.1 Å", "on_the_relaxed_bare_face": "each element's outermost atom lies at a depth of 0.0 Å for B and 0.2 Å for Mg", "note": "The lattice lengths are the unstrained crystal's, and the bare levels the strained film's.", "bare_work_function_eV": 3.56}, "fit": "4 cells of MgB₂(10-11) on 3 of LiZnN(110), with [1-210] along [1-1-2], in 50.1 Å² and 189 atoms; the film is strained by −3.0% and −4.1% in the plane and +1.5% along its normal", "values": {"electron_barrier_eV": 0.12, "hole_barrier_eV": 1.78, "work_of_separation_J_per_m2": 2.04, "shortest_distance_across_A": 1.5, "interface_dipole_eV": 0.87}, "standard_errors": {"electron_barrier_eV": 0.2, "hole_barrier_eV": 0.2, "interface_dipole_eV": 0.2}, "definitions": {"electron_barrier_eV": "The substrate's conduction edge less the Fermi level.", "hole_barrier_eV": "The Fermi level less the substrate's valence edge.", "work_of_separation_J_per_m2": "The energy to part the interface into two relaxed slabs, with the film still strained.", "shortest_distance_across_A": "The shortest distance between an atom of the substrate and one of the film.", "interface_dipole_eV": "How far joining raises the film's levels against the substrate's, from where a common vacuum level puts them.", "standard_errors": "Rough allowances for tied endings, a field in a slab, charge in r²SCAN's bands or a semimetal's gap on the k-mesh. They aren't statistical, and leave out the method's own error."}, "search": ["the learned potential PET-MAD, with D3's dispersion, relaxed 32 placings, and has a work of separation of 2.39 J/m² for this one", "LiZnN ends, before relaxing and in one cell of its face, in LiZnN, LiZnN at 1.7 Å", "MgB₂ ends, before relaxing and in one cell of its face, in B, Mg at 0.4 Å, B at 0.7 Å, B at 2.1 Å"], "other_endings": [], "bonding": "shortest distance across 1.50 Å (B–N, the film's atom first); contacts within 1.17 times their covalent radii and 0.7 Å of both atoms' shortest: B–N 4.0 per nm² at 1.50–1.58 Å, B–Zn 4.0 per nm² at 2.00–2.07 Å, B–Li 6.0 per nm² at 2.10–2.46 Å, Mg–N 2.0 per nm² at 2.36 Å, Mg–Li 6.0 per nm² at 2.46–2.79 Å, Mg–Zn 4.0 per nm² at 2.74–2.94 Å", "structure": {"cell_A": [[3.436, 4.86, 0.0], [-6.873, 4.86, 0.0], [0.0, 0.0, 48.0]], "symbols": "Li Zn N Li Zn N Li Zn N Li Zn N Li Zn N Li Zn N Li Zn N Li Zn N Li Zn N Li Zn N Li Zn N Li Zn N Li Zn N Li Zn N Li Zn N Li Zn N Li Zn N Li Zn N Li Zn N Li Zn N Li Zn N Li Zn N Li Zn N Li Zn N Li Zn N Li Zn N Li Zn N Li Zn N Li Zn N Li Zn N Li Zn N Li Zn N Li Zn N Li Zn N Li Zn N Li Zn N Li Zn N Li Zn N Li Zn N B Mg B B Mg B B Mg B B Mg B B Mg B B Mg B B Mg B B Mg B B Mg B B Mg B B Mg B B Mg B B Mg B B Mg B B Mg B B Mg B B Mg B B Mg B B Mg B B Mg B B Mg B B Mg B B Mg B B Mg B", "substrate_atoms": 117, "positions_from_the_learned_potential_A": [[-0.0, 4.86, 7.04], [-3.44, 7.51, 7.56], [-1.72, 8.48, 7.4], [-1.72, 7.24, 9.13], [-5.16, 4.84, 9.0], [-3.44, 6.07, 9.02], [-0.0, 0.0, 10.75], [-3.44, 2.45, 10.79], [-5.15, 3.65, 10.78], [-1.72, 7.29, 12.48], [-1.72, 4.86, 12.48], [-0.0, 6.07, 12.48], [-3.44, 4.86, 14.2], [-3.44, 7.29, 14.2], [-5.15, 3.64, 14.2], [-1.72, 7.29, 15.92], [-1.72, 4.86, 15.92], [-3.44, 6.07, 15.92], [-0.0, 4.86, 17.63], [-3.44, 7.29, 17.63], [-5.15, 3.64, 17.63], [-1.72, 7.29, 19.35], [-1.72, 4.86, 19.35], [-3.44, 6.07, 19.35], [-3.44, 4.86, 21.07], [-3.44, 2.43, 21.07], [-1.72, 8.5, 21.07], [-1.72, 7.29, 22.79], [-5.15, 4.86, 22.79], [-0.0, 6.07, 22.79], [-3.4, 4.86, 24.47], [-3.47, 7.29, 24.5], [-5.15, 3.65, 24.51], [-1.66, 7.3, 26.08], [-1.72, 4.82, 26.23], [-3.43, 6.09, 26.19], [-3.55, 4.7, 27.99], [-2.87, 6.84, 27.97], [-1.62, 8.4, 27.95], [-3.44, 4.86, 7.04], [0.0, 2.65, 7.56], [1.72, 3.62, 7.4], [-5.15, 7.24, 9.13], [1.72, 4.84, 9.0], [0.0, 1.21, 9.02], [-0.0, 4.86, 10.75], [-3.44, 7.31, 10.79], [1.72, 3.65, 10.78], [1.72, 2.43, 12.48], [-5.15, 4.86, 12.48], [-3.44, 6.07, 12.48], [0.0, 0.0, 14.2], [-0.0, 2.43, 14.2], [1.72, 3.64, 14.2], [-5.15, 7.29, 15.92], [-5.15, 4.86, 15.92], [0.0, 1.21, 15.92], [-3.44, 4.86, 17.63], [-0.0, 2.43, 17.63], [1.72, 3.64, 17.63], [-5.15, 7.29, 19.35], [-5.15, 4.86, 19.35], [-0.0, 1.21, 19.35], [0.0, 0.0, 21.07], [-3.44, 7.29, 21.07], [1.72, 3.64, 21.07], [1.72, 2.43, 22.79], [1.72, 4.86, 22.79], [-3.44, 6.07, 22.79], [3.39, 4.84, 24.54], [0.03, 2.42, 24.5], [1.71, 3.65, 24.62], [-5.17, 7.25, 26.38], [-5.1, 4.89, 26.16], [0.01, 1.16, 26.23], [-3.32, 9.34, 27.79], [-0.45, 1.99, 28.03], [1.88, 4.55, 28.6], [-0.0, 0.0, 7.04], [-3.44, 2.65, 7.56], [-1.72, 3.62, 7.4], [-1.72, 2.38, 9.13], [-1.72, 4.84, 9.0], [0.0, 6.07, 9.02], [-3.44, 4.86, 10.75], [0.0, 2.45, 10.79], [-1.72, 3.65, 10.78], [-1.72, 2.43, 12.48], [1.72, 4.86, 12.48], [-0.0, 1.21, 12.48], [-0.0, 4.86, 14.2], [-3.44, 2.43, 14.2], [-1.72, 3.64, 14.2], [-1.72, 2.43, 15.92], [1.72, 4.86, 15.92], [0.0, 6.07, 15.92], [-0.0, 0.0, 17.63], [-3.44, 2.43, 17.63], [-1.72, 3.64, 17.63], [-1.72, 2.43, 19.35], [1.72, 4.86, 19.35], [-0.0, 6.07, 19.35], [-0.0, 4.86, 21.07], [-0.0, 2.43, 21.07], [-1.72, 3.64, 21.07], [-1.72, 2.43, 22.79], [-1.72, 4.86, 22.79], [-0.0, 1.21, 22.79], [-0.01, 4.84, 24.5], [-3.43, 2.43, 24.43], [-1.71, 3.63, 24.47], [-1.75, 2.47, 26.08], [1.63, 4.94, 26.34], [-0.05, 6.04, 26.15], [-0.23, 4.4, 28.24], [0.04, 7.11, 27.84], [-1.9, 3.51, 27.75], [1.35, 4.84, 40.96], [-1.04, 4.71, 40.84], [0.88, 3.35, 40.57], [1.73, 2.75, 39.01], [1.05, 5.06, 38.57], [-1.33, 4.91, 38.32], [-0.5, 4.33, 36.87], [1.44, 2.96, 36.5], [0.78, 5.24, 36.17], [1.63, 4.65, 34.74], [-0.74, 4.5, 34.41], [1.2, 3.12, 34.02], [-0.56, 6.2, 32.65], [1.37, 4.82, 32.31], [-0.98, 4.68, 31.95], [-0.11, 4.09, 30.54], [-0.83, 6.36, 30.31], [1.09, 5.09, 29.73], [-4.66, 3.63, 40.96], [-3.62, 8.36, 40.84], [-1.7, 7.0, 40.57], [-0.85, 6.39, 39.01], [-4.97, 3.84, 38.57], [-3.91, 8.56, 38.32], [-3.07, 7.97, 36.87], [-1.14, 6.61, 36.5], [-5.23, 4.03, 36.17], [-4.39, 3.43, 34.74], [-3.32, 8.14, 34.39], [-1.4, 6.79, 34.05], [-6.56, 4.95, 32.61], [-4.64, 3.62, 32.28], [-3.57, 8.31, 31.89], [-2.75, 7.72, 30.44], [-0.01, 0.31, 30.23], [-5.11, 3.85, 29.48], [-0.36, 2.41, 40.96], [-2.76, 2.28, 40.84], [-0.84, 0.92, 40.57], [0.01, 0.32, 39.01], [-0.67, 2.63, 38.57], [-3.05, 2.48, 38.32], [-2.22, 1.9, 36.87], [-0.28, 0.53, 36.5], [-0.93, 2.81, 36.17], [-0.09, 2.22, 34.74], [-2.46, 2.07, 34.4], [-0.53, 0.7, 34.03], [-2.26, 3.77, 32.64], [-0.32, 2.4, 32.33], [-2.72, 2.27, 31.94], [-1.87, 1.7, 30.53], [-2.38, 3.92, 30.01], [-0.53, 2.57, 30.0], [-2.94, 6.06, 40.96], [-5.34, 5.93, 40.84], [-3.41, 4.57, 40.57], [-2.56, 3.96, 39.01], [-3.25, 6.27, 38.57], [-5.63, 6.13, 38.32], [-4.79, 5.54, 36.87], [-2.86, 4.18, 36.5], [-3.51, 6.46, 36.17], [-2.67, 5.86, 34.74], [-5.03, 5.71, 34.39], [-3.11, 4.36, 34.04], [-4.83, 7.37, 32.58], [-2.93, 6.02, 32.25], [-5.29, 5.86, 31.86], [-4.47, 5.24, 30.31], [1.78, 2.75, 29.88], [-3.23, 6.23, 29.83]], "relaxed_positions_A": [[-0.0, 4.86, 7.04], [-3.44, 7.51, 7.56], [-1.72, 8.48, 7.4], [-1.72, 7.24, 9.13], [-5.16, 4.84, 9.0], [-3.44, 6.07, 9.02], [-0.0, 0.0, 10.75], [-3.44, 2.45, 10.79], [-5.15, 3.65, 10.78], [-1.72, 7.29, 12.48], [-1.72, 4.86, 12.48], [0.0, 6.07, 12.48], [-3.44, 4.86, 14.2], [-3.44, 7.29, 14.2], [-5.15, 3.64, 14.2], [-1.72, 7.29, 15.92], [-1.72, 4.86, 15.92], [-3.44, 6.07, 15.92], [0.0, 4.86, 17.63], [-3.44, 7.29, 17.63], [-5.15, 3.64, 17.63], [-1.72, 7.29, 19.35], [-1.72, 4.86, 19.35], [-3.44, 6.07, 19.35], [-3.44, 4.86, 21.07], [-3.44, 2.43, 21.07], [-1.72, 8.5, 21.07], [-1.72, 7.29, 22.79], [-5.15, 4.86, 22.79], [0.0, 6.07, 22.79], [-3.39, 4.87, 24.47], [-3.49, 7.3, 24.52], [-5.15, 3.66, 24.49], [-1.67, 7.31, 26.07], [-1.73, 4.82, 26.24], [-3.42, 6.1, 26.18], [-3.53, 4.72, 27.97], [-2.75, 6.8, 28.02], [-1.62, 8.45, 27.97], [-3.44, 4.86, 7.04], [0.0, 2.65, 7.56], [1.72, 3.62, 7.4], [-5.15, 7.24, 9.13], [1.72, 4.84, 9.0], [0.0, 1.21, 9.02], [-0.0, 4.86, 10.75], [-3.44, 7.31, 10.79], [1.72, 3.65, 10.78], [1.72, 2.43, 12.48], [-5.15, 4.86, 12.48], [-3.44, 6.07, 12.48], [0.0, 0.0, 14.2], [0.0, 2.43, 14.2], [1.72, 3.64, 14.2], [-5.15, 7.29, 15.92], [-5.15, 4.86, 15.92], [0.0, 1.21, 15.92], [-3.44, 4.86, 17.63], [0.0, 2.43, 17.63], [1.72, 3.64, 17.63], [-5.15, 7.29, 19.35], [-5.15, 4.86, 19.35], [0.0, 1.21, 19.35], [0.0, 0.0, 21.07], [-3.44, 7.29, 21.07], [1.72, 3.64, 21.07], [1.72, 2.43, 22.79], [1.72, 4.86, 22.79], [-3.44, 6.07, 22.79], [3.37, 4.85, 24.56], [0.05, 2.42, 24.52], [1.7, 3.66, 24.6], [-5.15, 7.27, 26.47], [-5.09, 4.91, 26.14], [0.0, 1.16, 26.22], [-3.33, 9.32, 27.77], [-0.45, 1.99, 28.04], [1.87, 4.58, 28.57], [-0.0, 0.0, 7.04], [-3.44, 2.65, 7.56], [-1.72, 3.62, 7.4], [-1.72, 2.38, 9.13], [-1.72, 4.84, 9.0], [0.0, 6.07, 9.02], [-3.44, 4.86, 10.75], [0.0, 2.45, 10.79], [-1.72, 3.65, 10.78], [-1.72, 2.43, 12.48], [1.72, 4.86, 12.48], [0.0, 1.21, 12.48], [0.0, 4.86, 14.2], [-3.44, 2.43, 14.2], [-1.72, 3.64, 14.2], [-1.72, 2.43, 15.92], [1.72, 4.86, 15.92], [0.0, 6.07, 15.92], [0.0, 0.0, 17.63], [-3.44, 2.43, 17.63], [-1.72, 3.64, 17.63], [-1.72, 2.43, 19.35], [1.72, 4.86, 19.35], [0.0, 6.07, 19.35], [0.0, 4.86, 21.07], [0.0, 2.43, 21.07], [-1.72, 3.64, 21.07], [-1.72, 2.43, 22.79], [-1.72, 4.86, 22.79], [0.0, 1.21, 22.79], [-0.0, 4.84, 24.51], [-3.43, 2.44, 24.43], [-1.71, 3.63, 24.45], [-1.74, 2.46, 26.08], [1.61, 4.95, 26.39], [-0.06, 6.04, 26.12], [-0.26, 4.38, 28.28], [0.04, 7.1, 27.82], [-1.9, 3.5, 27.74], [1.37, 4.85, 41.13], [-1.02, 4.71, 41.01], [0.9, 3.36, 40.74], [1.75, 2.75, 39.18], [1.06, 5.06, 38.74], [-1.31, 4.92, 38.49], [-0.48, 4.33, 37.04], [1.45, 2.96, 36.67], [0.8, 5.25, 36.33], [1.64, 4.65, 34.91], [-0.72, 4.5, 34.53], [1.22, 3.12, 34.11], [-0.57, 6.22, 32.74], [1.38, 4.83, 32.36], [-0.97, 4.69, 31.98], [-0.13, 4.11, 30.57], [-0.85, 6.38, 30.32], [1.08, 5.11, 29.72], [-4.64, 3.63, 41.13], [-3.6, 8.36, 41.01], [-1.68, 7.0, 40.74], [-0.83, 6.4, 39.18], [-4.95, 3.84, 38.74], [-3.89, 8.56, 38.49], [-3.06, 7.97, 37.04], [-1.13, 6.61, 36.67], [-5.21, 4.03, 36.33], [-4.37, 3.44, 34.91], [-3.3, 8.14, 34.52], [-1.36, 6.78, 34.14], [-6.58, 4.99, 32.71], [-4.63, 3.63, 32.35], [-3.56, 8.33, 31.94], [-2.77, 7.76, 30.5], [-0.02, 0.34, 30.25], [-5.12, 3.88, 29.52], [-0.35, 2.42, 41.13], [-2.74, 2.28, 41.01], [-0.82, 0.93, 40.74], [0.03, 0.32, 39.18], [-0.66, 2.63, 38.74], [-3.03, 2.49, 38.49], [-2.2, 1.9, 37.04], [-0.27, 0.53, 36.67], [-0.92, 2.82, 36.33], [-0.08, 2.22, 34.91], [-2.44, 2.07, 34.52], [-0.51, 0.7, 34.12], [-2.27, 3.78, 32.74], [-0.31, 2.41, 32.38], [-2.7, 2.27, 31.97], [-1.89, 1.72, 30.56], [-2.4, 3.94, 30.01], [-0.53, 2.59, 30.01], [-2.93, 6.06, 41.13], [-5.32, 5.93, 41.01], [-3.4, 4.57, 40.74], [-2.55, 3.97, 39.18], [-3.23, 6.27, 38.74], [-5.61, 6.13, 38.49], [-4.78, 5.54, 37.04], [-2.84, 4.18, 36.67], [-3.5, 6.46, 36.33], [-2.65, 5.86, 34.91], [-5.02, 5.71, 34.52], [-3.08, 4.35, 34.12], [-4.83, 7.39, 32.71], [-2.93, 6.04, 32.32], [-5.27, 5.86, 31.91], [-4.48, 5.26, 30.4], [1.77, 2.75, 29.85], [-3.22, 6.24, 29.88]], "largest_force_eV_per_A": 0.047}, "notes_on_the_results": {"warnings": ["The Fermi level has reached r²SCAN's own conduction band, whose carriers hold it back, so the barriers are less sure. The edges are read just behind the relaxed atoms."]}, "run_times": ["structure search with the learned potential PET-MAD and D3 (189 atoms): 496 s on 16 vCPUs (AMD EPYC).", "r²SCAN+rVV10 potentials and edges of a bulk crystal in our DFT code (3 atoms): 3 s on 16 vCPUs (AMD EPYC).", "HSE06 band edges of a bulk crystal in our DFT code (3 atoms): 5 s on 16 vCPUs (AMD EPYC).", "r²SCAN+rVV10 relaxation of a slab in our DFT code, 3 runs (72 to 189 atoms): 52 to 683 s each on 16 vCPUs (Intel Xeon).", "r²SCAN+rVV10 single point of a slab in our DFT code, 3 runs (72 to 189 atoms): 107 to 561 s each on 16 vCPUs (Intel Xeon)."]}